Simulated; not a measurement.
{"formula": "Li3GdAt6", "space_group": "C2", "property": "relaxed structure and formation energy", "method": {"name": "r²SCAN+rVV10", "program": "our DFT code", "known_error": "On compounds with a large volume per atom in our tests, it missed measured formation enthalpies by 0.06 eV per atom and volumes by 1.7% on average."}, "notes": ["DFT took every step of the relaxation. No distortion of lower symmetry was looked for, except any that an order of spins or orbitals brings, so the crystal may be unstable against one.", "The values with spin–orbit coupling rest on a further run, with no atom moved and the spins started along c. All the others leave it out. In our tests on six compounds, our DFT code and VASP differed by 0.01 eV per atom on average in the coupling's effect on the formation energy.", "The hull is built from a list of measured and predicted phases of these elements, in the same method. Most of those were relaxed by a learned potential and then loosely by DFT, which in a few left the potential's cell as it was.", "A label such as Li1 counts that element's sites, in the structure's order.", "Our list of phases has no other structure of this formula, so none was compared.", "Nearly all the compounds of At from which the hull is built are copies of like elements' compounds, so a missing competing phase is likelier than usual.", "Spin–orbit coupling, left out unless a result names it, is strong in At. In our r²SCAN tests it raised four astatides' formation energies by 0.2 eV per At atom, lowered KAtF₄'s by as much, and narrowed the astatides' gaps by up to 0.9 eV.", "Astatine has no stable isotope, so this crystal is radioactive.", "The gap in r²SCAN+rVV10 is typically 20 to 30% too narrow, by our tests.", "With spin–orbit coupling a gap in r²SCAN+rVV10 is usually too narrow, so it needn't be nearer the real one than the gap without.", "r²SCAN+rVV10 can choose the wrong magnetic order, or give one to a crystal that really has none."], "caution": "Some of these results are doubtful; see the notes after them.", "values": {"formation_energy_eV_per_atom": -1.211, "energy_above_hull_meV_per_atom": 2, "band_gap_eV": 2.13, "gap_is_direct": false, "least_direct_gap_eV": 2.22, "density_g_per_cm3": 6.64, "volume_Å3_per_atom": 35.94, "magnetic_order": "ferromagnetic", "kind_of_order_is_decided_in_this_method": false, "net_moment_μB_per_formula_unit": 7.0, "formation_energy_with_spin_orbit_eV_per_atom": -1.084, "band_gap_with_spin_orbit_eV": 1.17, "dimensions_of_bonding": 3, "is_polar": true, "nearest_neighbours_Å": {"Li–At": 2.99, "Gd–At": 3.14}, "neighbours": {"Li1, Li2 and Li3": "6 At at 2.99 to 3.23 Å [LiAt₆ octahedron, angles 85 to 98°]", "Gd": "6 At (4 at 3.14 and 2 at 3.15 Å) [GdAt₆ octahedron]", "At1 and At2": "3 Li at 2.99 to 3.19 Å and 1 Gd at 3.14 to 3.15 Å", "At3": "3 Li (1 at 3.06, 1 at 3.07 and 1 at 3.23 Å) and 1 Gd at 3.14 Å"}, "lowest_mixture_of_other_formulas": [{"formula": "LiAt", "space_group": "P6_3/mmc", "share_of_atoms": 0.6, "formation_energy_eV_per_atom": -1.147, "structure_is_by_analogy": true}, {"formula": "GdAt3", "space_group": "R-3", "share_of_atoms": 0.4, "formation_energy_eV_per_atom": -1.312, "structure_is_by_analogy": true}], "energy_above_that_mixture_meV_per_atom": 2}, "structure": {"cell": {"a": 7.596, "b": 13.176, "c": 7.601, "beta": 109.09}, "sites": [["Li", "2a", 0, 0, 0], ["Li", "2a", 0, 0.3458, 0], ["Li", "2b", 0, 0.8275, 0.5], ["Gd", "2a", 0, 0.6761, 0], ["At", "4c", 0.2484, 0.845, 0.2578], ["At", "4c", 0.2413, 0.1782, 0.2492], ["At", "4c", 0.2521, 0.507, 0.2486]], "relaxed_in": "r²SCAN+rVV10", "before_relaxation": {"source": "a guess, made by putting other elements into another crystal's structure, with its cell estimated from like compounds, by learned potentials and a fit to DFT's volumes", "space_group": "C2", "cell": {"a": 7.746, "b": 13.35, "c": 7.759, "beta": 109.08}, "sites": [["Li", "2a", 0, 0, 0], ["Li", "2a", 0, 0.3522, 0], ["Li", "2b", 0, 0.8193, 0.5], ["Gd", "2a", 0, 0.677, 0], ["At", "4c", 0.2327, 0.8457, 0.2547], ["At", "4c", 0.2439, 0.1854, 0.2384], ["At", "4c", 0.2479, 0.5094, 0.2324]]}}, "notes_on_the_results": {"notes": ["Another state ties with parallel spins, which are shown by convention.", "The formation energy is relative to bcc Li, ferromagnetic hcp Gd and solid At₂ (a calculated form, as the solid has never been made).", "The relaxed crystal is itself among the listed phases, one built by analogy with a form of Na₃GdI₆.", "The magnetic order is undecided, since the lowest states are too close to rank with confidence. The spins lie 7.6 Å or more apart and hardly couple, so they would be paramagnetic at all but the lowest temperatures.", "The band gap runs from the top of the valence bands at Γ in the majority spin to the bottom of the conduction bands at the zone-boundary point k = (0.5, 0.5, −0.5) in the other. The least direct gap within one spin lies at Γ. Here k is in the reciprocal axes of the conventional cell."]}, "run_times": {"relaxation_and_ground_state": ["Our DFT code, r²SCAN+rVV10 single point, 5 runs (10 atoms, spin-polarised): from 77 s (3×3×3 k-mesh, light settings) to 2.2 min (3×3×3 k-mesh) on 4 vCPUs (Intel Xeon), summing to 8.5 min.", "Our DFT code, r²SCAN+rVV10 single point, 5 runs (20 atoms, spin-polarised, light settings): from 41 s (12 k-points) to 1.8 min (18 k-points) on 16 vCPUs (Intel Xeon), summing to 5.0 min.", "Our DFT code, r²SCAN+rVV10 relaxation, 4 runs (spin-polarised): from 3.4 min (10 atoms, 5×5×5 k-mesh, 2 steps) to 11 min (10 atoms, 3×3×3 k-mesh, 29 steps) on 16 vCPUs (Intel Xeon), summing to 26 min.", "Our DFT code, r²SCAN+rVV10 single point with band energies, 3 runs (10 atoms, spin-polarised): from 72 s (3×3×3 k-mesh, bands at 12 k-points) to 3.3 min (150 k-points, bands at 69 k-points) on 16 vCPUs (Intel Xeon), summing to 6.8 min.", "Our DFT code, r²SCAN+rVV10+SOC single point with band energies, 2 runs (10 atoms, 3×3×3 k-mesh): 4.4 min (bands at 12 k-points) and 20 min (with a search for the band edges over many further k-points) on 16 vCPUs (Intel Xeon).", "Together these used 17 vCPU-hours."]}}